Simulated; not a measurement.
{"series": "Ordered monolayers: R = pentafluorophenyl; bare Al(111); 3.63 molecules per nm²", "what_changes": "the head", "about": "These values are gathered from the members' own records, and the series may have further members that aren't given here. A pair of members is compared in the methods that have both. The methods disagree on it if two put it in opposite orders, each by more than any stated margin, and it's otherwise too close to tell if one is within that margin. Signs are counted likewise. A percentage is null where the mean size is within the margin. Agreement between methods doesn't show that they're right.", "quantities": [{"quantity": "the energy of the equation, per molecule, in eV", "methods_and_checks": ["Plane-wave PAW DFT in VASP 6.6.1, at 0 K with no vibrations. rev-vdW-DF2 relaxed the structures, and r²SCAN+rVV10, optB88-vdW and BEEF-vdW are single points on those. This slab is thin: in single points with six more planes, three layers bound 0.05 to 0.14 eV (3 to 4%) more weakly, and their changes of work function were up to 0.1 eV (8%) more negative. These calculations missed our marks against measured monolayers, as their changes of work function are off by 69 to 87%, mostly too negative, and their energies are unchecked. A second, harder search of 55 random layers found a packing over 0.1 eV lower for 3 of them, by up to 0.3 eV (16%). It moved their changes of work function, which depend strongly on the packing, by about 0.14 eV (12%) on average, and by up to 1.6 eV."], "members": [{"member": "R–COOH → RCOO* + ½ H₂", "rev-vdW-DF2": -2.28, "r²SCAN+rVV10": -2.35, "optB88-vdW": -2.59, "BEEF-vdW": -2.19}, {"member": "R–PO(OH)₂ → RPO₃H* + ½ H₂", "rev-vdW-DF2": -2.81, "r²SCAN+rVV10": -2.87, "optB88-vdW": -3.19, "BEEF-vdW": -2.57}, {"member": "R–SH → RS* + ½ H₂", "rev-vdW-DF2": -1.43, "r²SCAN+rVV10": -1.5, "optB88-vdW": -1.66, "BEEF-vdW": -1.28}], "agreement": {"margin": 0.1, "all methods": {"on_each_member's_sign": {"agree": 3, "disagree": 0}, "on_each_pair's_order": {"agree": 3, "disagree": 0}}, "r²SCAN+rVV10 against rev-vdW-DF2": {"on_each_member's_sign": {"agree": 3, "disagree": 0}, "on_each_pair's_order": {"agree": 3, "disagree": 0}, "mean_difference": -0.0667, "mean_absolute_difference_as_percent_of_the_mean_size": 3.1, "mean_absolute_difference_in_changes_between_members_as_percent_of_their_mean_size": 0.7}, "optB88-vdW against rev-vdW-DF2": {"on_each_member's_sign": {"agree": 3, "disagree": 0}, "on_each_pair's_order": {"agree": 3, "disagree": 0}, "mean_difference": -0.307, "mean_absolute_difference_as_percent_of_the_mean_size": 14.1, "mean_absolute_difference_in_changes_between_members_as_percent_of_their_mean_size": 10.9}, "BEEF-vdW against rev-vdW-DF2": {"on_each_member's_sign": {"agree": 3, "disagree": 0}, "on_each_pair's_order": {"agree": 3, "disagree": 0}, "mean_difference": 0.16, "mean_absolute_difference_as_percent_of_the_mean_size": 7.4, "mean_absolute_difference_in_changes_between_members_as_percent_of_their_mean_size": 10.9}}}, {"quantity": "the change of work function, in eV", "methods_and_checks": ["Plane-wave PAW DFT in VASP 6.6.1, at 0 K with no vibrations. rev-vdW-DF2 relaxed the structures, and r²SCAN+rVV10, optB88-vdW and BEEF-vdW are single points on those. This slab is thin: in single points with six more planes, three layers bound 0.05 to 0.14 eV (3 to 4%) more weakly, and their changes of work function were up to 0.1 eV (8%) more negative. These calculations missed our marks against measured monolayers, as their changes of work function are off by 69 to 87%, mostly too negative, and their energies are unchecked. A second, harder search of 55 random layers found a packing over 0.1 eV lower for 3 of them, by up to 0.3 eV (16%). It moved their changes of work function, which depend strongly on the packing, by about 0.14 eV (12%) on average, and by up to 1.6 eV."], "members": [{"member": "R–COOH → RCOO* + ½ H₂", "rev-vdW-DF2": 0.11, "r²SCAN+rVV10": -0.1, "optB88-vdW": 0.2, "BEEF-vdW": 0.21}, {"member": "R–PO(OH)₂ → RPO₃H* + ½ H₂", "rev-vdW-DF2": -0.22, "r²SCAN+rVV10": -0.4, "optB88-vdW": -0.16, "BEEF-vdW": -0.13}, {"member": "R–SH → RS* + ½ H₂", "rev-vdW-DF2": 0.88, "r²SCAN+rVV10": 0.78, "optB88-vdW": 0.95, "BEEF-vdW": 0.99}], "agreement": {"margin": 0.3, "all methods": {"on_each_member's_sign": {"agree": 1, "disagree": 0, "too_close_to_tell": 2}, "on_each_pair's_order": {"agree": 2, "disagree": 0, "too_close_to_tell": 1}}, "r²SCAN+rVV10 against rev-vdW-DF2": {"on_each_member's_sign": {"agree": 1, "disagree": 0, "too_close_to_tell": 2}, "on_each_pair's_order": {"agree": 2, "disagree": 0, "too_close_to_tell": 1}, "mean_difference": -0.163, "mean_absolute_difference_as_percent_of_the_mean_size": 40.5, "mean_absolute_difference_in_changes_between_members_as_percent_of_their_mean_size": 10.0}, "optB88-vdW against rev-vdW-DF2": {"on_each_member's_sign": {"agree": 1, "disagree": 0, "too_close_to_tell": 2}, "on_each_pair's_order": {"agree": 3, "disagree": 0}, "mean_difference": 0.0733, "mean_absolute_difference_as_percent_of_the_mean_size": 18.2, "mean_absolute_difference_in_changes_between_members_as_percent_of_their_mean_size": 2.7}, "BEEF-vdW against rev-vdW-DF2": {"on_each_member's_sign": {"agree": 1, "disagree": 0, "too_close_to_tell": 2}, "on_each_pair's_order": {"agree": 3, "disagree": 0}, "mean_difference": 0.1, "mean_absolute_difference_as_percent_of_the_mean_size": 24.8, "mean_absolute_difference_in_changes_between_members_as_percent_of_their_mean_size": 1.8}}}]}